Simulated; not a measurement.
{"subject": "Diffusion of Ag along the Σ5 (210)[001] symmetric tilt boundary of Rh (fcc)", "series": ["Solutes and the host's own atoms diffusing along the Σ5 (210)[001] symmetric tilt boundary of Rh (fcc), in which the moving element changes", "Diffusion of Ag along grain boundaries of Rh (fcc), in which the boundary changes", "Diffusion of Ag along the Σ5 (210)[001] symmetric tilt boundary of metals, in which the host changes"], "method": "Plane-wave PAW r²SCAN, at a cutoff of 450 eV, with no spin–orbit coupling, zero-point energy, tunnelling or entropy. The periodic cell has 150 sites and one defect, 8.5 Å from its images. Its size is fixed, as are the atoms at its second boundary, 13.1 Å away. The perfect crystal's cell has 108 sites, and meshes that are about as dense. A learned potential proposed the defect's forms and the hops between them, some of several atoms at once, within about 4.5 Å of the boundary. An optimiser of ours then relaxed on r²SCAN's forces the forms that might be lowest, and the forms and saddles of the lowest routes, aiming at 0.03 eV/Å, on 5 k-points and with a Gaussian smearing of 0.25 eV. Those runs had no spin. It passed by those of the host's hops that the potential, corrected by the case's DFT results, put about 0.3 eV or more under their route's top. Hops in which atoms pass from site to site in a ring round the cell were left out. Each relaxed hop was traced from end to end, in steps that move no atom by more than about 1 Å, so a short one may have no points but its ends and its top. No frequencies were calculated. Each energy is a single point on 25 k-points, with a search for lower electronic states, extrapolated from a smearing of 0.15 eV. There the program solves a few k-points and interpolates to the rest, and the search's trials take a coarser mesh. The other methods are such single points on r²SCAN's deciding structures, on 25 k-points, scaled to their own volume of Rh: PBEsol (360 eV, lengths × 0.9943) and RPBE (360 eV, lengths × 1.0142). Lengths, charges and moments are r²SCAN's. A route is a chain of hops that carries Ag on without end, at least partly along the named direction, and its migration barrier is its highest point over that defect's lowest form. A guest and its vacancy or extra atom travel together, within about half the cell's width, so routes on which they part are left out. Each activation energy counts from the lowest state in its own cell, so where the boundary binds the mover it can have a higher one than the crystal and still carry more. An activation energy adds the cost of forming that defect from the lowest state of Ag in the same cell, with the host's atoms taken from or given to the perfect crystal.", "known_errors": "In random cases without a gap, a second search, twice as hard and on another potential, changed the easiest direction's value by 0.03 eV on average (2% of the mean value), and by over 0.1 eV in 4 of 32, and the other direction's by 0.02 eV on average (1% of the mean value), and by over 0.1 eV in 3 of 32. In tests, mostly of metals' grain boundaries, a new search in a cell of about twice the area changed the easiest direction's value by 0.15 eV on average (8% of the mean value), and by over 0.1 eV in 7 of 12, and the other direction's by 0.13 eV on average (6% of the mean value), and by over 0.1 eV in 3 of 11. One ordered boundary or interface at 0 K isn't a real one, which is more disordered and has many routes.", "lab_check": "This sort missed its lab check, of activation energies in metals. Differences between guests in one metal were off by 0.41 eV, or 148% of their measured size. Differences between metals' self-diffusion were off by 0.50 eV, or 54% of their measured size. Most guests' measurements are of the triple product, which includes segregation, and were compared with the route's top over the guest in the perfect crystal. The median of three of our higher-energy boundaries stood for a polycrystal. Each was taken in its easiest direction, though a real polycrystal needs the harder ones too.", "clean_boundary": {"method": "r²SCAN", "crystal": "fcc", "sigma": 5, "disorientation_deg": 36.87, "energy_J_m2": 1.457, "excess_volume_A": 0.38, "work_of_separation_J_m2": 4.15, "roomiest_hole_radius_A": 2.2, "roomiest_hole_radius_in_the_bulk_A": 1.9, "repeat_in_coincidence_cells": 1, "found_by": "A search of 1,798 trials on interatomic potentials, ranked by the learned PET-MAD, varied the grains' slide, the boundary's number of atoms and its repeat, at the crystal's composition. r²SCAN relaxed the lowest candidates, and this is the lowest of those that ended soundly, or the simplest that ties with it."}, "in_the_perfect_crystal": [{"defect": "Ag on a site", "searched": {"PET-MAD": {"starts": 5, "forms": 1}, "r²SCAN": {"forms": 1}}, "forms": [{"form": "A", "Ag": {"neighbours_A": {"Rh": [2.73, 2.73, 2.73, 2.73, 2.73, 2.73, 2.73, 2.73, 2.73, 2.73, 2.73, 2.73]}, "next_atom_beyond_those_A": 3.79, "Voronoi_volume_A3": 14.4, "from_the_nearest_Rh_site_A": 0.0, "Bader_charge_e": 0.06}, "over_the_lowest_form_eV": {"r²SCAN": 0.0}}], "lowest_form_over_the_lowest_state_of_Ag_here_eV": {"r²SCAN": 0.0, "PBEsol": 0.0, "RPBE": 0.0}}, {"defect": "Ag in place of Rh, with one Rh vacancy", "searched": {"PET-MAD": {"starts": 20, "forms": 5, "paths": 14}, "r²SCAN": {"forms": 4, "paths": 2, "further_tops_looked_at": 2}}, "forms": [{"form": "A", "Ag": {"neighbours_A": {"Rh": [2.68, 2.68, 2.68, 2.68, 2.72, 2.72, 2.77, 2.77, 2.77, 2.77, 2.83]}, "next_atom_beyond_those_A": 3.67, "Voronoi_volume_A3": 15.7, "from_the_nearest_Rh_site_A": 0.12, "Bader_charge_e": 0.06}, "emptiest_Rh_site_before_it_was_emptied": {"neighbours_A": {"Rh": [2.69, 2.69, 2.69, 2.69, 2.69, 2.69, 2.69, 2.69, 2.69, 2.69, 2.69, 2.69]}, "next_atom_beyond_those_A": 3.8, "Voronoi_volume_A3": 13.7}, "nearest_atom_to_that_site_now_A": 2.57, "Ag_to_that_A": 2.57, "over_the_lowest_form_eV": {"r²SCAN": 0.0}}, {"form": "B", "Ag": {"neighbours_A": {"Rh": [2.72, 2.72, 2.72, 2.73, 2.73, 2.73, 2.73, 2.73, 2.74, 2.74, 2.74, 2.74]}, "next_atom_beyond_those_A": 3.78, "Voronoi_volume_A3": 14.4, "from_the_nearest_Rh_site_A": 0.01, "Bader_charge_e": 0.06}, "emptiest_Rh_site_before_it_was_emptied": {"neighbours_A": {"Rh": [2.69, 2.69, 2.69, 2.69, 2.69, 2.69, 2.69, 2.69, 2.69, 2.69, 2.69, 2.69]}, "next_atom_beyond_those_A": 3.8, "Voronoi_volume_A3": 13.7}, "nearest_atom_to_that_site_now_A": 2.61, "Ag_to_that_A": 4.64, "over_the_lowest_form_eV": {"r²SCAN": 0.13}}], "lowest_form_over_the_lowest_state_of_Ag_here_eV": {"r²SCAN": 1.62, "PBEsol": 1.84, "RPBE": 1.5}, "main_hops": [{"hop": 1, "between_forms": ["A", "A"], "atoms_that_move_A": [["Ag", 2.45]], "Ag_at_the_top": {"neighbours_A": {"Rh": [2.51, 2.51, 2.51, 2.51, 2.96, 2.96, 2.96, 2.96]}, "next_atom_beyond_those_A": 3.52, "Voronoi_volume_A3": 17.8, "Bader_charge_e": 0.12}, "top_over_its_two_ends_eV": {"r²SCAN": [1.04, 1.04]}, "top_over_the_lowest_form_eV": {"r²SCAN": 1.04}}, {"hop": 2, "between_forms": ["A", "B"], "atoms_that_move_A": [["Rh", 2.57]], "Rh_at_the_top": {"neighbours_A": {"Rh": [2.45, 2.46, 2.46, 2.47, 2.88, 2.92, 2.92, 2.92]}, "next_atom_beyond_those_A": 3.43, "Voronoi_volume_A3": 17.2, "Bader_charge_e": 0.07}, "top_over_its_two_ends_eV": {"r²SCAN": [1.83, 1.7]}, "top_over_the_lowest_form_eV": {"r²SCAN": 1.83}}], "lowest_route_in_any_direction": {"hops_in_a_repeat": 7, "repeat_A": 2.69, "highest_hop": 2, "migration_barrier_eV": {"r²SCAN": 1.83, "PBEsol": 1.98, "RPBE": 1.7}}}, {"defect": "Ag as an interstitial, or on a site beside an interstitial Rh atom", "not_calculated": "The learned potential put this defect's forms, and any routes that it found, over 1 eV above another's."}], "at_the_boundary": [{"defect": "Ag on a site", "searched": {"PET-MAD": {"starts": 27, "forms": 11}, "r²SCAN": {"forms": 1}}, "forms": [{"form": "A", "Ag": {"height_A": 0.04, "neighbours_A": {"Rh": [2.82, 2.82, 2.83, 2.83, 2.83, 2.83, 2.84, 2.85, 2.85, 2.87, 2.88, 2.89]}, "next_atom_beyond_those_A": 3.8, "Voronoi_volume_A3": 16.9, "from_the_nearest_Rh_site_A": 0.01, "Bader_charge_e": 0.07}, "over_the_lowest_form_eV": {"r²SCAN": 0.0}}], "lowest_form_over_the_lowest_state_of_Ag_here_eV": {"r²SCAN": 0.0, "PBEsol": 0.0, "RPBE": 0.0}}, {"defect": "Ag in place of Rh, with one Rh vacancy", "searched": {"PET-MAD": {"starts": 252, "forms": 235, "paths": 577}, "r²SCAN": {"forms": 13, "paths": 9, "further_tops_looked_at": 4}}, "forms": [{"form": "A", "Ag": {"height_A": 0.28, "neighbours_A": {"Rh": [2.74, 2.77, 2.77, 2.94, 2.94, 3.02, 3.16, 3.16, 3.17, 3.17, 3.31, 3.37]}, "next_atom_beyond_those_A": 3.55, "Voronoi_volume_A3": 19.7, "from_the_nearest_Rh_site_A": 0.95, "Bader_charge_e": 0.14}, "emptiest_Rh_site_before_it_was_emptied": {"height_A": 1.15, "neighbours_A": {"Rh": [2.37, 2.58, 2.58, 2.6, 2.6, 2.65, 2.65, 2.78, 2.78, 2.85]}, "next_atom_beyond_those_A": 3.63, "Voronoi_volume_A3": 14.3}, "nearest_atom_to_that_site_now_A": 1.44, "Ag_to_that_A": 1.44, "over_the_lowest_form_eV": {"r²SCAN": 0.0}}, {"form": "B", "Ag": {"height_A": 1.26, "neighbours_A": {"Rh": [2.67, 2.7, 2.71, 2.81, 2.82, 2.89, 2.92, 3.04, 3.11, 3.21, 3.26, 3.29, 3.3]}, "next_atom_beyond_those_A": 3.47, "Voronoi_volume_A3": 18.0, "from_the_nearest_Rh_site_A": 0.68, "Bader_charge_e": 0.12}, "emptiest_Rh_site_before_it_was_emptied": {"height_A": 1.15, "neighbours_A": {"Rh": [2.37, 2.58, 2.58, 2.6, 2.6, 2.65, 2.65, 2.78, 2.78, 2.85]}, "next_atom_beyond_those_A": 3.63, "Voronoi_volume_A3": 14.3}, "nearest_atom_to_that_site_now_A": 2.1, "Ag_to_that_A": 2.15, "over_the_lowest_form_eV": {"r²SCAN": 0.25}}, {"form": "C", "Ag": {"height_A": 1.41, "neighbours_A": {"Rh": [2.67, 2.7, 2.71, 2.8, 2.8, 2.85, 2.88, 3.15, 3.15, 3.16, 3.19, 3.22]}, "next_atom_beyond_those_A": 3.41, "Voronoi_volume_A3": 18.0, "from_the_nearest_Rh_site_A": 0.6, "Bader_charge_e": 0.11}, "emptiest_Rh_site_before_it_was_emptied": {"height_A": 1.22, "neighbours_A": {"Rh": [2.37, 2.59, 2.59, 2.6, 2.61, 2.64, 2.64, 2.79, 2.83, 2.83]}, "next_atom_beyond_those_A": 3.64, "Voronoi_volume_A3": 14.4}, "nearest_atom_to_that_site_now_A": 2.09, "Ag_to_that_A": 2.19, "over_the_lowest_form_eV": {"r²SCAN": 0.31}}, {"form": "D", "Ag": {"height_A": 1.23, "neighbours_A": {"Rh": [2.44, 2.61, 2.65, 2.65, 2.69, 2.71, 2.72, 2.78, 2.89, 2.92]}, "next_atom_beyond_those_A": 3.62, "Voronoi_volume_A3": 15.4, "from_the_nearest_Rh_site_A": 0.06, "Bader_charge_e": 0.03}, "emptiest_Rh_site_before_it_was_emptied": {"height_A": 1.22, "neighbours_A": {"Rh": [2.37, 2.59, 2.59, 2.6, 2.61, 2.64, 2.64, 2.79, 2.83, 2.83]}, "next_atom_beyond_those_A": 3.64, "Voronoi_volume_A3": 14.4}, "nearest_atom_to_that_site_now_A": 2.1, "Ag_to_that_A": 4.6, "over_the_lowest_form_eV": {"r²SCAN": 0.97}}, {"form": "E", "Ag": {"height_A": 1.14, "neighbours_A": {"Rh": [2.44, 2.61, 2.65, 2.65, 2.69, 2.71, 2.73, 2.82, 2.86, 2.89]}, "next_atom_beyond_those_A": 3.62, "Voronoi_volume_A3": 15.3, "from_the_nearest_Rh_site_A": 0.1, "Bader_charge_e": 0.02}, "emptiest_Rh_site_before_it_was_emptied": {"height_A": 1.15, "neighbours_A": {"Rh": [2.37, 2.58, 2.58, 2.6, 2.6, 2.65, 2.65, 2.78, 2.78, 2.85]}, "next_atom_beyond_those_A": 3.63, "Voronoi_volume_A3": 14.3}, "nearest_atom_to_that_site_now_A": 2.1, "Ag_to_that_A": 4.57, "over_the_lowest_form_eV": {"r²SCAN": 0.99}}, {"form": "F", "Ag": {"height_A": 1.22, "neighbours_A": {"Rh": [2.44, 2.62, 2.66, 2.66, 2.69, 2.69, 2.71, 2.79, 2.9, 2.93]}, "next_atom_beyond_those_A": 3.63, "Voronoi_volume_A3": 15.3, "from_the_nearest_Rh_site_A": 0.09, "Bader_charge_e": 0.03}, "emptiest_Rh_site_before_it_was_emptied": {"height_A": 1.15, "neighbours_A": {"Rh": [2.37, 2.58, 2.58, 2.6, 2.6, 2.65, 2.65, 2.78, 2.78, 2.85]}, "next_atom_beyond_those_A": 3.63, "Voronoi_volume_A3": 14.3}, "nearest_atom_to_that_site_now_A": 2.08, "Ag_to_that_A": 5.09, "over_the_lowest_form_eV": {"r²SCAN": 1.0}}], "lowest_form_over_the_lowest_state_of_Ag_here_eV": {"r²SCAN": 0.9, "PBEsol": 0.98, "RPBE": 0.77}, "main_hops": [{"hop": 1, "between_forms": ["D", "C"], "atoms_that_move_A": [["Rh", 2.45], ["Ag", 2.15]], "Ag_at_the_top": {"height_A": 1.23, "neighbours_A": {"Rh": [2.51, 2.56, 2.59, 2.67, 2.72, 2.84, 2.87, 3.11, 3.12, 3.15]}, "next_atom_beyond_those_A": 3.39, "Voronoi_volume_A3": 16.7, "Bader_charge_e": 0.06}, "top_over_its_two_ends_eV": {"r²SCAN": [0.7, 1.36]}, "top_over_the_lowest_form_eV": {"r²SCAN": 1.67}}, {"hop": 2, "between_forms": ["E", "B"], "atoms_that_move_A": [["Rh", 2.41], ["Ag", 2.09]], "Ag_at_the_top": {"height_A": 1.15, "neighbours_A": {"Rh": [2.51, 2.57, 2.59, 2.7, 2.72, 2.83, 2.85, 3.1, 3.11]}, "next_atom_beyond_those_A": 3.18, "Voronoi_volume_A3": 16.7, "Bader_charge_e": 0.06}, "top_over_its_two_ends_eV": {"r²SCAN": [0.68, 1.41]}, "top_over_the_lowest_form_eV": {"r²SCAN": 1.67}}, {"hop": 3, "between_forms": ["one that isn't listed", "one that isn't listed"], "atoms_that_move_A": [["Rh", 2.25]], "Rh_at_the_top": {"height_A": 1.12, "neighbours_A": {"Rh": [2.47, 2.52, 2.52, 2.54, 2.54]}, "next_atom_beyond_those_A": 2.98, "Voronoi_volume_A3": 17.6, "Bader_charge_e": 0.03, "moment_muB": 0.52}, "top_over_the_lowest_form_eV": {"r²SCAN": 1.74}}, {"hop": 4, "between_forms": ["F", "A"], "atoms_that_move_A": [["Rh", 2.62], ["Rh", 2.6], ["Ag", 0.93]], "Ag_at_the_top": {"height_A": 0.99, "neighbours_A": {"Rh": [2.52, 2.65, 2.69, 2.7, 2.76, 2.78, 2.81, 2.83, 2.86, 2.87]}, "next_atom_beyond_those_A": 3.59, "Voronoi_volume_A3": 16.2, "Bader_charge_e": 0.06}, "top_over_its_two_ends_eV": {"r²SCAN": [0.86, 1.86]}, "top_over_the_lowest_form_eV": {"r²SCAN": 1.86}}], "lowest_route_along_[001]": {"highest_hop": 2, "migration_barrier_eV": {"r²SCAN": 1.67, "PBEsol": 1.72, "RPBE": 1.58}}, "lowest_route_along_[1-20]": {"hops_in_a_repeat": 11, "repeat_A": {"[001]": 1.9, "[1-20]": 4.25}, "highest_hop": 4, "migration_barrier_eV": {"r²SCAN": 1.86, "PBEsol": 1.93, "RPBE": 1.77}}}, {"defect": "Ag as an interstitial, or on a site beside an interstitial Rh atom", "searched": {"PET-MAD": {"starts": 156, "forms": 46, "paths": 646}, "r²SCAN": {"forms": 11, "paths": 11, "further_tops_looked_at": 4}}, "forms": [{"form": "A", "Ag": {"height_A": 0.05, "neighbours_A": {"Rh": [2.74, 2.76, 2.79, 2.83, 2.84, 2.85, 2.89, 2.91, 2.91, 2.92, 2.99, 3.0, 3.03]}, "next_atom_beyond_those_A": 3.71, "Voronoi_volume_A3": 17.0, "from_the_nearest_Rh_site_A": 0.09, "Bader_charge_e": 0.1}, "Rh_atom_farthest_off_a_site": {"height_A": 0.07, "neighbours_A": {"Rh": [2.37, 2.38, 2.49, 2.5, 2.51, 2.51, 2.56, 2.71], "Ag": [2.74]}, "next_atom_beyond_those_A": 3.09, "Voronoi_volume_A3": 12.6, "from_the_nearest_Rh_site_A": 2.08}, "Ag_to_that_A": 2.74, "host_atoms_well_off_their_sites": 1, "over_the_lowest_form_eV": {"r²SCAN": 0.0}}, {"form": "B", "Ag": {"height_A": 0.03, "neighbours_A": {"Rh": [2.65, 2.71, 2.74, 2.81, 2.81, 2.81, 2.82, 2.95, 2.97, 2.99, 2.99, 3.05, 3.05]}, "next_atom_beyond_those_A": 3.81, "Voronoi_volume_A3": 16.5, "from_the_nearest_Rh_site_A": 0.2, "Bader_charge_e": 0.08}, "Rh_atom_farthest_off_a_site": {"height_A": 0.06, "neighbours_A": {"Rh": [2.37, 2.37, 2.5, 2.5, 2.51, 2.51, 2.69, 2.7], "Ag": [2.65]}, "next_atom_beyond_those_A": 3.15, "Voronoi_volume_A3": 12.7, "from_the_nearest_Rh_site_A": 2.07}, "Ag_to_that_A": 2.65, "host_atoms_well_off_their_sites": 1, "over_the_lowest_form_eV": {"r²SCAN": 0.12}}, {"form": "C", "Ag": {"height_A": 1.18, "neighbours_A": {"Rh": [2.52, 2.55, 2.55, 2.63, 2.66, 2.68, 2.76, 2.79, 2.94, 2.97, 3.05]}, "next_atom_beyond_those_A": 3.58, "Voronoi_volume_A3": 15.0, "from_the_nearest_Rh_site_A": 0.21, "Bader_charge_e": 0.04}, "Rh_atom_farthest_off_a_site": {"height_A": 0.02, "neighbours_A": {"Rh": [2.35, 2.38, 2.49, 2.5, 2.5, 2.58, 2.7, 2.73], "Ag": [2.55]}, "next_atom_beyond_those_A": 3.17, "Voronoi_volume_A3": 12.7, "from_the_nearest_Rh_site_A": 2.05}, "Ag_to_that_A": 2.55, "host_atoms_well_off_their_sites": 1, "over_the_lowest_form_eV": {"r²SCAN": 0.72}}, {"form": "D", "Ag": {"height_A": 0.06, "neighbours_A": {"Rh": [2.42, 2.43, 2.54, 2.54, 2.55, 2.55, 2.67, 2.75, 2.75]}, "next_atom_beyond_those_A": 3.09, "Voronoi_volume_A3": 13.3, "from_the_nearest_Rh_site_A": 2.06, "Bader_charge_e": -0.03}, "over_the_lowest_form_eV": {"r²SCAN": 0.98}}, {"form": "E", "Ag": {"height_A": 1.11, "neighbours_A": {"Rh": [2.52, 2.57, 2.58, 2.59, 2.72, 2.76, 2.79, 2.85, 2.93, 3.03]}, "next_atom_beyond_those_A": 3.41, "Voronoi_volume_A3": 15.6, "from_the_nearest_Rh_site_A": 0.42, "Bader_charge_e": 0.06}, "Rh_atom_farthest_off_a_site": {"height_A": 0.07, "neighbours_A": {"Rh": [2.33, 2.43, 2.56, 2.56, 2.58, 2.58, 2.71, 2.83], "Ag": [2.52]}, "next_atom_beyond_those_A": 3.15, "Voronoi_volume_A3": 13.2, "from_the_nearest_Rh_site_A": 2.01}, "Ag_to_that_A": 2.52, "host_atoms_well_off_their_sites": 2, "over_the_lowest_form_eV": {"r²SCAN": 1.34}}, {"form": "F", "Ag": {"height_A": 0.06, "neighbours_A": {"Rh": [2.54, 2.58, 2.71, 2.72, 2.72]}, "next_atom_beyond_those_A": 3.02, "Voronoi_volume_A3": 18.1, "from_the_nearest_Rh_site_A": 1.55, "Bader_charge_e": 0.09}, "Rh_atom_farthest_off_a_site": {"height_A": 0.07, "neighbours_A": {"Rh": [2.33, 2.35, 2.53, 2.54, 2.55, 2.55, 2.57, 2.66, 2.7]}, "next_atom_beyond_those_A": 3.19, "Voronoi_volume_A3": 12.9, "from_the_nearest_Rh_site_A": 2.02}, "Ag_to_that_A": 3.57, "host_atoms_well_off_their_sites": 2, "over_the_lowest_form_eV": {"r²SCAN": 1.39}}, {"form": "G", "Ag": {"height_A": 1.02, "neighbours_A": {"Rh": [2.52, 2.57, 2.59, 2.59, 2.73, 2.77, 2.78, 2.87, 2.93, 3.03]}, "next_atom_beyond_those_A": 3.39, "Voronoi_volume_A3": 15.8, "from_the_nearest_Rh_site_A": 0.42, "Bader_charge_e": 0.06}, "Rh_atom_farthest_off_a_site": {"height_A": 0.19, "neighbours_A": {"Rh": [2.33, 2.44, 2.56, 2.57, 2.58, 2.58, 2.71, 2.85], "Ag": [2.52]}, "next_atom_beyond_those_A": 3.09, "Voronoi_volume_A3": 13.3, "from_the_nearest_Rh_site_A": 2.02}, "Ag_to_that_A": 2.52, "host_atoms_well_off_their_sites": 3, "over_the_lowest_form_eV": {"r²SCAN": 1.39}}], "lowest_form_over_the_lowest_state_of_Ag_here_eV": {"r²SCAN": 1.14, "PBEsol": 1.21, "RPBE": 1.02}, "main_hops": [{"hop": 1, "between_forms": ["F", "E"], "atoms_that_move_A": [["Rh", 1.84], ["Ag", 1.22]], "Ag_at_the_top": {"height_A": 0.05, "neighbours_A": {"Rh": [2.53, 2.57, 2.68, 2.69, 2.7, 2.98, 3.0, 3.01, 3.01, 3.09]}, "next_atom_beyond_those_A": 3.45, "Voronoi_volume_A3": 17.5, "Bader_charge_e": 0.08}, "top_over_its_two_ends_eV": {"r²SCAN": [0.07, 0.12]}, "top_over_the_lowest_form_eV": {"r²SCAN": 1.46}}, {"hop": 2, "between_forms": ["E", "one that isn't listed"], "atoms_that_move_A": [["Rh", 1.49]], "Rh_at_the_top": {"height_A": 0.96, "neighbours_A": {"Rh": [2.51, 2.53, 2.54, 2.61, 2.64, 2.75, 2.86, 2.9]}, "next_atom_beyond_those_A": 3.16, "Voronoi_volume_A3": 15.7, "Bader_charge_e": 0.04}, "top_over_the_lowest_form_eV": {"r²SCAN": 1.49}}, {"hop": 3, "between_forms": ["one that isn't listed", "one that isn't listed"], "atoms_that_move_A": [["Rh", 2.14], ["Rh", 2.14]], "Rh_at_the_top": {"height_A": 0.76, "neighbours_A": {"Rh": [2.44, 2.45, 2.54, 2.56, 2.67, 2.86, 3.02, 3.03, 3.08], "Ag": [2.61]}, "next_atom_beyond_those_A": 3.47, "Voronoi_volume_A3": 15.1, "Bader_charge_e": 0.0}, "top_over_the_lowest_form_eV": {"r²SCAN": 1.51}}, {"hop": 4, "between_forms": ["G", "C"], "atoms_that_move_A": [["Rh", 1.52], ["Rh", 0.83]], "Rh_at_the_top": {"height_A": 1.04, "neighbours_A": {"Rh": [2.5, 2.51, 2.52, 2.61, 2.64, 2.72, 2.85, 2.92]}, "next_atom_beyond_those_A": 3.18, "Voronoi_volume_A3": 15.6, "Bader_charge_e": 0.04}, "top_over_its_two_ends_eV": {"r²SCAN": [0.15, 0.82]}, "top_over_the_lowest_form_eV": {"r²SCAN": 1.54}}, {"hop": 5, "between_forms": ["A", "D"], "atoms_that_move_A": [["Rh", 2.51], ["Ag", 2.4]], "Ag_at_the_top": {"height_A": 0.06, "neighbours_A": {"Rh": [2.47, 2.47, 2.47, 2.55, 2.55, 2.77, 2.77, 2.79, 2.84]}, "next_atom_beyond_those_A": 3.4, "Voronoi_volume_A3": 14.8, "Bader_charge_e": 0.04}, "top_over_its_two_ends_eV": {"r²SCAN": [2.06, 1.09]}, "top_over_the_lowest_form_eV": {"r²SCAN": 2.06}}, {"hop": 6, "between_forms": ["D", "B"], "atoms_that_move_A": [["Ag", 2.49], ["Rh", 2.37]], "Ag_at_the_top": {"height_A": 0.04, "neighbours_A": {"Rh": [2.4, 2.4, 2.52, 2.52, 2.53]}, "next_atom_beyond_those_A": 2.87, "Voronoi_volume_A3": 15.7, "Bader_charge_e": 0.07}, "top_over_its_two_ends_eV": {"r²SCAN": [1.11, 1.97]}, "top_over_the_lowest_form_eV": {"r²SCAN": 2.09}}], "lowest_route_along_[001]": {"hops_in_a_repeat": 13, "repeat_A": {"[001]": 3.8, "[1-20]": 0.0}, "highest_hop": 4, "migration_barrier_eV": {"r²SCAN": 1.54, "PBEsol": 1.59, "RPBE": 1.44}}, "lowest_route_along_[1-20]": {"hops_in_a_repeat": 4, "repeat_A": {"[001]": 1.9, "[1-20]": 4.25}, "highest_hop": 6, "migration_barrier_eV": {"r²SCAN": 2.09, "PBEsol": 2.13, "RPBE": 1.94}}}], "result": {"in the perfect crystal": {"carried_in_r²SCAN_by": "Ag in place of Rh, with one Rh vacancy", "activation_energy_eV": {"r²SCAN": 3.45, "PBEsol": 3.82, "RPBE": 3.2}}, "along [001]": {"carried_in_r²SCAN_by": "Ag in place of Rh, with one Rh vacancy", "activation_energy_eV": {"r²SCAN": 2.57, "PBEsol": 2.71, "RPBE": 2.35}}, "along [1-20]": {"carried_in_r²SCAN_by": "Ag in place of Rh, with one Rh vacancy", "activation_energy_eV": {"r²SCAN": 2.76, "PBEsol": 2.91, "RPBE": 2.54}}, "segregation_energy_eV_negative_if_bound": {"r²SCAN": -0.81, "PBEsol": -0.79, "RPBE": -0.78}, "easiest_top_over_the_lowest_state_in_the_perfect_crystal_eV": {"r²SCAN": 1.76, "PBEsol": 1.92, "RPBE": 1.57}, "easiest_direction_less_the_perfect_crystal_eV": {"r²SCAN": -0.89, "PBEsol": -1.11, "RPBE": -0.85}, "agreement": "The methods agree on the sign. In r²SCAN, PBEsol and RPBE the activation energy is lower along the boundary. They span 0.26 eV, or 23% of the largest.", "with_the_segregation_energy_counted": {"about": "That difference plus the segregation energy is the change in the activation energy of the flux of Ag, while it's dilute and in equilibrium with the perfect crystal. A strongly bound one soon fills its sites, and then gains less.", "easiest_direction_less_the_perfect_crystal_eV": {"r²SCAN": -1.69, "PBEsol": -1.9, "RPBE": -1.63}, "agreement": "The methods agree on the sign. In r²SCAN, PBEsol and RPBE that flux has a lower activation energy along the boundary. They span 0.27 eV, or 14% of the largest."}, "log10_rates": {"about": "The common logarithm of (kT/h) exp(−E/kT), per second, with that activation energy as E. The prefactor is assumed, and entropies and correlation are left out, so it may be off by a few powers of ten.", "at_100_C": {"easiest direction": {"r²SCAN": -21.8, "PBEsol": -23.7, "RPBE": -18.8, "spread": 4.9}, "perfect crystal": {"r²SCAN": -33.7, "PBEsol": -38.7, "RPBE": -30.3, "spread": 8.4}}, "at_400_C": {"easiest direction": {"r²SCAN": -6.1, "PBEsol": -7.1, "RPBE": -4.4, "spread": 2.7}, "perfect crystal": {"r²SCAN": -12.7, "PBEsol": -15.5, "RPBE": -10.8, "spread": 4.7}}}}, "structures": {"of": "Ag in place of Rh, with one Rh vacancy, at the boundary, relaxed in r²SCAN", "cell_A": [[9.5016, -4.2492, 0.0], [0.0, 8.4984, 0.0], [0.0, 0.0, 26.248]], "boundary_at_z_A": 13.12, "symbols": "Rh Rh Rh Rh Rh Rh Rh Rh Rh Rh Rh Rh Rh Rh Rh Rh Rh Rh Rh Rh Rh Rh Rh Rh Rh Rh Rh Rh Rh Rh Rh Rh Rh Rh Rh Rh Rh Rh Rh Rh Rh Rh Rh Rh Rh Rh Rh Rh Rh Rh Rh Rh Rh Rh Rh Rh Rh Rh Rh Rh Rh Rh Rh Rh Rh Rh Rh Rh Rh Rh Rh Rh Rh Rh Rh Rh Rh Rh Rh Rh Rh Rh Rh Rh Rh Rh Rh Rh Rh Rh Rh Rh Rh Rh Rh Rh Rh Rh Rh Rh Rh Rh Rh Rh Rh Rh Rh Rh Rh Rh Rh Rh Rh Rh Rh Rh Rh Rh Rh Rh Rh Rh Rh Rh Rh Rh Rh Rh Rh Rh Rh Rh Rh Rh Rh Rh Rh Rh Rh Rh Rh Rh Rh Rh Rh Rh Rh Rh Ag", "lowest_form_A": [[0.95, 2.61, 1.15], [2.85, 0.88, 1.79], [2.85, 0.83, 24.38], [0.95, 2.54, 25.02], [0.95, 0.02, 26.21], [4.75, 2.61, 1.15], [6.65, 0.88, 1.79], [6.65, 0.83, 24.38], [4.75, 2.54, 25.02], [4.75, 0.02, 26.21], [2.85, 6.86, 1.15], [4.75, 5.13, 1.79], [4.75, 5.08, 24.38], [2.85, 6.79, 25.02], [2.85, 4.27, 26.21], [8.55, 2.61, 1.15], [10.45, 0.88, 1.79], [10.45, 0.83, 24.38], [8.55, 2.54, 25.02], [8.55, 0.02, 26.21], [6.65, 6.86, 1.15], [8.55, 5.13, 1.79], [8.55, 5.08, 24.38], [6.65, 6.79, 25.02], [6.65, 4.27, 26.21], [-0.95, 3.43, 2.71], [0.95, 1.71, 3.59], [2.85, 0.03, 4.39], [-0.95, 2.57, 5.27], [0.95, 0.88, 6.15], [0.95, 3.43, 6.96], [2.84, 1.74, 7.84], [0.95, 0.05, 8.72], [0.95, 2.59, 9.57], [2.8, 0.89, 10.44], [-0.95, 3.42, 11.3], [0.95, 4.52, 13.08], [-0.93, 3.37, 14.85], [2.79, 0.84, 15.72], [0.95, 2.54, 16.59], [-0.94, 4.22, 17.46], [2.84, 1.69, 18.33], [0.95, 3.38, 19.2], [0.95, 0.82, 20.01], [-0.95, 2.52, 20.9], [0.95, 4.21, 21.75], [0.95, 1.65, 22.58], [-0.95, 3.38, 23.46], [2.85, 3.43, 2.71], [4.75, 1.71, 3.59], [6.65, 0.03, 4.39], [2.85, 2.57, 5.27], [4.75, 0.88, 6.14], [4.76, 3.44, 6.94], [6.66, 1.74, 7.81], [4.74, 0.05, 8.68], [4.75, 2.6, 9.48], [6.65, 0.88, 10.36], [2.85, 3.42, 11.3], [4.75, 1.71, 11.9], [4.77, 4.25, 13.09], [4.74, 1.65, 14.27], [2.83, 3.37, 14.85], [6.66, 0.82, 15.81], [4.75, 2.54, 16.68], [2.84, 4.22, 17.46], [6.65, 1.69, 18.36], [4.76, 3.38, 19.22], [4.75, 0.83, 20.02], [2.85, 2.52, 20.9], [4.75, 4.22, 21.77], [4.75, 1.66, 22.58], [2.85, 3.38, 23.46], [0.95, 7.68, 2.7], [2.85, 5.96, 3.59], [4.75, 4.28, 4.39], [0.95, 6.82, 5.26], [2.85, 5.12, 6.15], [2.85, 7.69, 6.93], [4.75, 5.99, 7.81], [2.84, 4.28, 8.7], [2.84, 6.87, 9.48], [4.75, 5.13, 10.35], [0.95, 7.7, 11.29], [2.87, 5.97, 11.89], [2.96, 8.4, 13.1], [2.88, 5.92, 14.28], [0.95, 7.66, 14.87], [4.75, 5.07, 15.81], [2.84, 6.81, 16.69], [0.95, 8.5, 17.45], [4.75, 5.94, 18.36], [2.85, 7.64, 19.23], [2.85, 5.07, 20.01], [0.95, 6.77, 20.91], [2.85, 8.47, 21.78], [2.85, 5.9, 22.57], [0.95, 7.63, 23.47], [6.65, 3.43, 2.7], [8.55, 1.71, 3.59], [10.45, 0.02, 4.41], [6.65, 2.58, 5.26], [8.55, 0.88, 6.15], [8.56, 3.44, 6.93], [10.45, 1.74, 7.81], [8.56, 0.03, 8.7], [8.56, 2.62, 9.48], [10.45, 0.88, 10.38], [6.64, 3.43, 11.25], [8.53, 1.72, 11.89], [8.45, 4.15, 13.1], [8.52, 1.67, 14.28], [6.64, 3.38, 14.92], [10.45, 0.83, 15.78], [8.56, 2.56, 16.69], [6.66, 4.24, 17.48], [10.45, 1.69, 18.35], [8.56, 3.39, 19.23], [8.55, 0.82, 20.01], [6.65, 2.52, 20.91], [8.55, 4.22, 21.78], [8.55, 1.65, 22.57], [6.65, 3.38, 23.47], [4.75, 7.68, 2.7], [6.65, 5.96, 3.59], [8.55, 4.28, 4.39], [4.75, 6.82, 5.26], [6.66, 5.13, 6.14], [6.64, 7.69, 6.94], [8.56, 5.99, 7.84], [6.66, 4.3, 8.68], [6.65, 6.85, 9.48], [8.6, 5.14, 10.44], [4.76, 7.68, 11.25], [6.65, 5.96, 11.9], [6.63, 8.5, 13.09], [6.66, 5.9, 14.27], [4.77, 7.64, 14.92], [8.61, 5.09, 15.72], [6.65, 6.79, 16.68], [4.74, 8.49, 17.48], [8.56, 5.94, 18.33], [6.64, 7.64, 19.22], [6.66, 5.07, 20.02], [4.75, 6.77, 20.91], [6.65, 8.47, 21.77], [6.65, 5.9, 22.58], [4.75, 7.63, 23.47], [0.95, 1.79, 12.84]], "top_of_the_easiest_route_A": [[0.95, 2.61, 1.15], [2.85, 0.88, 1.79], [2.85, 0.83, 24.38], [0.95, 2.54, 25.02], [0.95, 0.02, 26.21], [4.75, 2.61, 1.15], [6.65, 0.88, 1.79], [6.65, 0.83, 24.38], [4.75, 2.54, 25.02], [4.75, 0.02, 26.21], [2.85, 6.86, 1.15], [4.75, 5.13, 1.79], [4.75, 5.08, 24.38], [2.85, 6.79, 25.02], [2.85, 4.27, 26.21], [8.55, 2.61, 1.15], [10.45, 0.88, 1.79], [10.45, 0.83, 24.38], [8.55, 2.54, 25.02], [8.55, 0.02, 26.21], [6.65, 6.86, 1.15], [8.55, 5.13, 1.79], [8.55, 5.08, 24.38], [6.65, 6.79, 25.02], [6.65, 4.27, 26.21], [-0.95, 3.43, 2.7], [0.94, 1.71, 3.59], [2.84, 0.02, 4.4], [-0.96, 2.57, 5.26], [0.94, 0.87, 6.14], [0.94, 3.43, 6.94], [2.83, 1.74, 7.82], [0.95, 0.02, 8.7], [0.94, 2.6, 9.51], [2.82, 0.88, 10.4], [-1.0, 3.43, 11.24], [0.86, 1.67, 11.92], [0.74, 4.39, 12.95], [-0.96, 3.42, 14.9], [2.92, 0.73, 15.88], [0.95, 2.56, 16.77], [-0.95, 4.24, 17.5], [2.87, 1.7, 18.35], [0.97, 3.4, 19.24], [0.96, 0.82, 20.01], [-0.93, 2.52, 20.92], [0.96, 4.22, 21.78], [0.96, 1.65, 22.58], [-0.94, 3.38, 23.47], [2.85, 3.43, 2.7], [4.74, 1.71, 3.59], [6.64, 0.03, 4.39], [2.84, 2.57, 5.26], [4.74, 0.87, 6.14], [4.73, 3.44, 6.93], [6.63, 1.74, 7.8], [4.72, 0.02, 8.7], [4.71, 2.61, 9.48], [6.62, 0.87, 10.33], [2.82, 3.44, 11.36], [4.76, 1.71, 11.92], [4.95, 4.24, 12.98], [4.68, 1.72, 14.3], [2.9, 4.53, 14.4], [6.64, 0.85, 15.79], [4.77, 2.56, 16.7], [2.87, 4.24, 17.42], [6.66, 1.7, 18.37], [4.76, 3.4, 19.23], [4.76, 0.82, 20.02], [2.86, 2.52, 20.9], [4.76, 4.22, 21.78], [4.76, 1.65, 22.58], [2.85, 3.38, 23.47], [0.95, 7.68, 2.7], [2.84, 5.96, 3.59], [4.74, 4.28, 4.39], [0.94, 6.82, 5.26], [2.84, 5.12, 6.14], [2.84, 7.68, 6.94], [4.72, 5.98, 7.82], [2.83, 4.29, 8.7], [2.83, 6.83, 9.54], [4.7, 5.14, 10.4], [0.96, 7.67, 11.34], [2.85, 5.95, 12.21], [2.88, 8.5, 13.09], [0.99, 7.67, 14.83], [4.83, 5.12, 15.84], [2.86, 6.74, 16.6], [0.96, 8.48, 17.45], [4.77, 5.94, 18.35], [2.86, 7.62, 19.21], [2.86, 5.08, 20.02], [0.96, 6.77, 20.9], [2.86, 8.46, 21.76], [2.86, 5.9, 22.57], [0.96, 7.63, 23.47], [6.65, 3.43, 2.7], [8.54, 1.71, 3.58], [10.44, 0.02, 4.39], [6.64, 2.57, 5.25], [8.54, 0.88, 6.14], [8.54, 3.44, 6.92], [10.45, 1.74, 7.81], [8.55, 0.04, 8.68], [8.55, 2.6, 9.45], [10.46, 0.89, 10.39], [6.65, 3.42, 11.18], [8.49, 1.72, 11.87], [8.51, 4.23, 13.04], [8.53, 1.72, 14.26], [6.65, 3.41, 14.9], [10.4, 0.86, 15.8], [8.56, 2.57, 16.69], [6.68, 4.25, 17.5], [10.46, 1.69, 18.34], [8.56, 3.39, 19.24], [8.55, 0.83, 20.03], [6.66, 2.52, 20.92], [8.56, 4.22, 21.78], [8.56, 1.66, 22.58], [6.66, 3.38, 23.47], [4.75, 7.68, 2.7], [6.65, 5.96, 3.58], [8.54, 4.28, 4.38], [4.74, 6.82, 5.26], [6.64, 5.13, 6.14], [6.64, 7.68, 6.93], [8.54, 5.99, 7.81], [6.62, 4.29, 8.66], [6.62, 6.85, 9.46], [8.53, 5.11, 10.34], [4.72, 7.67, 11.31], [6.64, 5.96, 11.89], [6.64, 8.52, 13.06], [6.7, 5.94, 14.27], [4.76, 7.63, 14.86], [8.64, 5.1, 15.72], [6.69, 6.8, 16.69], [4.78, 8.47, 17.5], [8.57, 5.94, 18.36], [6.67, 7.63, 19.24], [6.67, 5.08, 20.03], [4.76, 6.77, 20.91], [6.66, 8.47, 21.78], [6.66, 5.91, 22.58], [4.75, 7.63, 23.47], [1.54, 2.18, 14.28]]}, "run_times": ["search for forms and paths on the learned potential PET-MAD, 23 runs (107 to 151 atoms): 2 to 3,714 s each on 8 vCPUs (AMD EPYC, Intel Xeon).", "search for forms and paths on the learned potential PET-MAD, 2 runs (149 to 151 atoms): 1,884 to 3,614 s each on 16 vCPUs (AMD EPYC, Intel Xeon).", "force constants on the learned potential PET-MAD, from which DFT's optimiser starts, 19 runs (149 to 151 atoms): 45 to 198 s each on 8 vCPUs (AMD EPYC, Intel Xeon).", "r²SCAN relaxations of forms, paths and saddles in the DFT code, 22 runs (149 to 151 atoms): 12 to 119 s each on one H100.", "r²SCAN single point, with a search for lower electronic states, in the DFT code, 29 runs (107 to 151 atoms): 34 to 95 s each on one H100.", "PBEsol stresses of the perfect crystal, for its lattice, in the DFT code (1 atoms): 6 s on 16 vCPUs (AMD EPYC).", "PBEsol single point, with a search for lower electronic states, in the DFT code, 9 runs (149 to 151 atoms): 26 to 34 s each on one H100.", "RPBE stresses of the perfect crystal, for its lattice, in the DFT code (1 atoms): 5 s on 16 vCPUs (AMD EPYC).", "RPBE single point, with a search for lower electronic states, in the DFT code, 9 runs (149 to 151 atoms): 27 to 36 s each on one H100.", "r²SCAN single point, with a search for lower electronic states, in the DFT code, 2 runs (108 to 150 atoms): 39 to 61 s each on one H200.", "PBEsol single point, with a search for lower electronic states, in the DFT code (150 atoms): 33 s on one H200.", "RPBE single point, with a search for lower electronic states, in the DFT code (150 atoms): 27 s on one H200.", "r²SCAN relaxations of forms, paths and saddles in the DFT code, 6 runs (107 to 108 atoms): 252 to 604 s each on 8 vCPUs (AMD EPYC 9755, Intel Xeon 6975P-C).", "PBEsol single point, with a search for lower electronic states, in the DFT code, 4 runs (107 to 108 atoms): 139 to 409 s each on 8 vCPUs (AMD EPYC, AMD EPYC 9755).", "RPBE single point, with a search for lower electronic states, in the DFT code, 4 runs (107 to 108 atoms): 259 to 408 s each on 8 vCPUs (AMD EPYC, AMD EPYC 9755, Intel Xeon 6975P-C)."]}